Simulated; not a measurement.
{"material": "R-3m Ba₃Nb₂O₈(0001) on C2/m MnPS₃(001)", "family": "junctions of semiconductors and insulators", "design": {"substrate": "MnPS3", "film": "Ba3Nb2O8", "fit": 1}, "method": "One abrupt interface between two stoichiometric slabs in vacuum, at 0 K, with the film strained to the substrate. Indices are on the axes of each space group's standard setting. Each crystal was relaxed beforehand in r²SCAN+rVV10 in VASP. The learned potential PET-MAD ranked its faces and endings, and with D3 chose the arrangement, and but for magnetic metals and some other magnets set the film's thinning and inner displacements and each slab's far face, which DFT holds as they are. r²SCAN+rVV10 in our DFT code (PAW, 480 eV, dipole correction) relaxed up to 6 Å on each side of the interface, and the same atoms of each slab alone, for up to three pairs of endings. The values are those of the pair with the highest work of separation less the cost of its two cuts, which is the potential's less what the bare slabs gain in DFT. Band edges are those of the unstrained bulk crystals in HSE06, plus any spin–orbit shift from r²SCAN in VASP, lined up by the atoms' potentials in each slab's middle, and followed to the interface along any field there.", "check_against_measurements": {"summary": "The valence offsets were compared with published measurements on 103 pairs, whatever face was measured, and the conduction offsets on 40, many of them derived from measured gaps. They were 0.91 and 0.93 eV off (root mean square). Half of the valence offsets were within 0.38 eV, but 19 missed by over 1 eV, and the worst by 3.9 eV. Sorted afterwards, those with a face that is said to be made neutral by a partly filled plane, or with a warning of a field, did no better than predicting no change, and those with a gap of over 6 eV were about 1.2 eV off. The work and the dipole are unchecked. About a fifth of the library was added after this comparison: most of its magnets, ordered alloys and semimetals, every crystal of over 24 atoms, and those with Pr, Nd or a noble gas.", "properties": {"valence offset": {"bar": "missed, with a mean error in a change of 0.92 eV, against a bar of 0.35 and 1.76 for predicting no change", "least_change_taken_as_resolved": "0.95 eV"}, "conduction offset": {"bar": "missed, with a mean error in a change of 0.70 eV, against a bar of 0.35 and 1.42 for predicting no change", "least_change_taken_as_resolved": "0.95 eV"}}}, "known_limit": "Our DFT code often warns that a k-mesh, which is shifted off Γ, lacks the crystal's symmetry. For 107 bulk crystals with that warning, the HSE06 gaps were within 0.1 eV of VASP's. Its effect on the slabs is untested.", "warnings": ["HSE06 can miss a magnet's gap by over 1 eV. It makes those of iron(III)'s and chromium(III)'s oxides too wide, and those of manganese(II)'s compounds too narrow.", "Nothing tests how far the two crystals would react in time, or whether this interface could be grown. Other faces, endings or oxygen contents can give very different values."], "substrate": {"formula": "MnPS3", "space_group": "C2/m", "lattice_lengths_A": [6.027, 10.438, 6.794], "face": "(001)", "cells_in_the_ending": 1, "outer_planes_before_relaxing": "S₃, P at 0.5 Å, Mn₂ at 1.6 Å, P at 2.7 Å", "on_the_relaxed_bare_face": "each element's outermost atom lies at a depth of 0.0 Å for S, 0.5 Å for P and 1.6 Å for Mn", "space_group_note": "The group is that without the spins. The cell was relaxed in a magnetic order of lower symmetry.", "hse06_gap_eV": 2.99, "r2scan_rvv10_gap_without_spin_orbit_coupling_eV": 1.91, "spin_orbit_coupling_included": false, "bare_ionisation_energy_eV": 6.69, "bare_electron_affinity_eV": 3.7}, "film": {"formula": "Ba3Nb2O8", "space_group": "R-3m", "lattice_lengths_A": [6.006, 6.006, 21.349], "face": "(0001)", "cells_in_the_ending": 1, "outer_planes_before_relaxing": "Ba, O₃ at 0.7 Å, Nb at 1.3 Å, O at 2.6 Å", "on_the_relaxed_bare_face": "each element's outermost atom lies at a depth of 0.0 Å for Ba, 0.5 Å for O and 1.2 Å for Nb", "note": "The lattice lengths are the unstrained crystal's, and the bare levels the strained film's.", "hse06_gap_eV": 6.19, "r2scan_rvv10_gap_without_spin_orbit_coupling_eV": 5.24, "spin_orbit_coupling_included": true, "bare_ionisation_energy_eV": 5.42, "bare_electron_affinity_eV": -0.77}, "fit": "1 cell of Ba₃Nb₂O₈(0001) on 1 of MnPS₃(001), with [11-20] along [1-10], in 31.5 Å² and 69 atoms; the film is strained by +0.4% and +0.3% in the plane and −0.1% along its normal", "values": {"valence_offset_eV": 0.89, "conduction_offset_eV": 4.1, "work_of_separation_J_per_m2": 0.31, "shortest_distance_across_A": 3.55, "interface_dipole_eV": -0.37, "alignment": "staggered (type II), with the lower conduction edge in MnPS₃ and the higher valence edge in Ba₃Nb₂O₈"}, "standard_errors": {}, "definitions": {"valence_offset_eV": "The film's valence edge less the substrate's.", "conduction_offset_eV": "The film's conduction edge less the substrate's.", "work_of_separation_J_per_m2": "The energy to part the interface into two relaxed slabs, with the film still strained.", "shortest_distance_across_A": "The shortest distance between an atom of the substrate and one of the film.", "interface_dipole_eV": "How far joining raises the film's levels against the substrate's, from where a common vacuum level puts them."}, "search": ["the learned potential PET-MAD, with D3's dispersion, relaxed 32 placings, and has a work of separation of 0.48 J/m² for this one", "MnPS₃ ends, before relaxing and in one cell of its face, in S₃, P at 0.5 Å, Mn₂ at 1.6 Å, P at 2.7 Å", "Ba₃Nb₂O₈ ends, before relaxing and in one cell of its face, in Ba, O₃ at 0.7 Å, Nb at 1.3 Å, O at 2.6 Å", "the potential has no spin, and was given Mg in place of Mn", "in the search, magnetic MnPS₃ kept its bulk's structure throughout"], "other_endings": [], "bonding": "shortest distance across 3.55 Å (Ba–S, the film's atom first); contacts within 1.17 times their covalent radii and 0.7 Å of both atoms' shortest: Ba–S 9.5 per nm² at 3.55–3.61 Å", "magnetism": ["bulk MnPS₃ is antiferromagnetic, with 4.4 µB on Mn, which came lowest from 10 collinear starts in VASP's r²SCAN before it was relaxed, though another nearly ties with it; longer and non-collinear orders weren't tried, and the real crystal's may differ", "in our DFT code's spheres, which differ from VASP's, its magnetic atoms nearest the interface have 4.3 µB on Mn, against 4.3 µB on Mn at the bare face; inside the slab they have 4.3 µB on Mn", "MnPS₃'s cells are counted as magnetic ones, and its slab's moments needn't cancel", "with spins started as in the bulk, the joined cell has 0.0 µB, and its parts 0.0"], "moments_of_the_structures_atoms_bohr_magnetons": [0.0, -0.0, -0.0, 0.0, 4.33, -4.33, -0.0, 0.0, 0.0, -0.0, -0.0, 0.0, -0.0, -0.0, 4.33, -4.33, -0.0, 0.0, 0.0, -0.0, -0.0, -0.0, 0.0, -0.0, 4.33, -4.33, -0.0, 0.0, 0.0, 0.0, -0.0, -0.0, -0.0, -0.0, 0.0, -0.0, 0.0, -0.0, -0.0, 0.0, 0.0, 0.0, 0.0, 0.0, -0.0, -0.0, -0.0, -0.0, -0.0, 0.0, -0.0, -0.0, -0.0, -0.0, -0.0, 0.0, 0.0, 0.0, 0.0, 0.0, 0.0, -0.0, -0.0, 0.0, -0.0, -0.0, -0.0, -0.0, 0.0], "structure": {"cell_A": [[3.014, -5.219, 0.0], [6.027, 0.0, 0.0], [0.0, 0.0, 51.84]], "symbols": "S S S P Mn Mn P S S S S S S P Mn Mn P S S S S S S P Mn Mn P S S S Ba O O O Nb O Ba O Nb O O O Ba Ba O O O Nb O Ba O Nb O O O Ba Ba O O O Nb O Ba O Nb O O O Ba", "substrate_atoms": 30, "positions_from_the_learned_potential_A": [[6.05, -1.7, 6.52], [3.03, -3.52, 6.52], [3.11, 0.0, 6.53], [5.07, 0.0, 7.04], [2.05, -1.74, 8.14], [5.07, -3.48, 8.14], [5.06, -0.0, 9.23], [1.0, -0.0, 9.75], [7.1, -3.52, 9.75], [4.09, -1.7, 9.75], [2.01, -1.7, 13.02], [5.02, -3.52, 13.02], [5.1, 0.0, 13.03], [1.03, 0.0, 13.54], [4.04, -1.74, 14.63], [7.05, -3.48, 14.63], [1.02, -0.0, 15.73], [2.98, -0.0, 16.24], [3.06, -3.52, 16.25], [6.07, -1.7, 16.25], [3.99, -1.7, 19.51], [7.01, -3.52, 19.51], [1.06, 0.0, 19.52], [3.02, 0.0, 20.03], [6.03, -1.74, 21.13], [3.01, -3.48, 21.13], [3.01, -0.0, 22.23], [4.97, -0.0, 22.74], [5.05, -3.52, 22.75], [2.03, -1.7, 22.75], [5.91, -5.17, 45.32], [4.67, -2.9, 44.73], [1.57, -2.16, 44.68], [5.5, -0.0, 44.78], [5.91, -1.68, 44.11], [5.92, -5.09, 42.89], [2.92, -3.47, 42.67], [5.85, -1.58, 42.27], [5.93, -5.15, 41.04], [7.44, -4.28, 40.43], [4.41, -4.28, 40.44], [2.91, -1.68, 40.44], [5.92, -1.67, 39.74], [2.91, -3.41, 38.35], [1.4, -0.8, 37.65], [4.42, -0.81, 37.65], [5.92, -3.4, 37.65], [5.92, -5.15, 37.03], [2.91, -3.41, 35.79], [5.92, -1.67, 35.49], [5.92, -5.15, 35.19], [2.91, -3.41, 33.95], [4.42, -2.54, 33.33], [7.43, -2.54, 33.33], [8.94, -5.16, 33.33], [5.92, -5.15, 32.63], [5.93, -1.67, 31.24], [7.42, -4.28, 30.54], [4.42, -4.28, 30.54], [2.91, -1.66, 30.54], [2.91, -3.41, 29.92], [5.68, -1.58, 28.73], [3.04, -0.04, 28.27], [2.82, -3.3, 28.09], [5.93, -1.71, 26.89], [1.18, -0.49, 26.35], [4.32, -1.24, 26.14], [6.39, -3.41, 26.35], [2.93, -3.47, 25.61]], "relaxed_positions_A": [[6.05, -1.7, 6.52], [3.03, -3.52, 6.52], [3.11, 0.0, 6.53], [5.07, 0.0, 7.04], [2.05, -1.74, 8.14], [5.07, -3.48, 8.14], [5.06, 0.0, 9.23], [1.0, 0.0, 9.75], [7.1, -3.52, 9.75], [4.09, -1.7, 9.75], [2.01, -1.7, 13.02], [5.02, -3.52, 13.02], [5.1, 0.0, 13.03], [1.03, 0.0, 13.54], [4.04, -1.74, 14.63], [7.05, -3.48, 14.63], [1.02, 0.0, 15.73], [2.98, 0.0, 16.24], [3.06, -3.52, 16.25], [6.07, -1.7, 16.25], [3.99, -1.7, 19.52], [7.01, -3.52, 19.52], [1.05, 0.0, 19.53], [3.01, 0.0, 20.05], [6.02, -1.74, 21.13], [3.01, -3.48, 21.13], [3.01, 0.0, 22.26], [4.98, -0.01, 22.75], [5.05, -3.51, 22.76], [2.02, -1.7, 22.75], [5.93, -5.18, 45.32], [4.68, -2.9, 44.73], [1.59, -2.16, 44.68], [5.51, -0.01, 44.78], [5.92, -1.68, 44.11], [5.93, -5.1, 42.89], [2.93, -3.47, 42.68], [5.86, -1.58, 42.27], [5.94, -5.16, 41.05], [7.45, -4.28, 40.44], [4.43, -4.28, 40.44], [2.92, -1.68, 40.44], [5.94, -1.68, 39.74], [2.92, -3.42, 38.35], [1.41, -0.81, 37.65], [4.44, -0.81, 37.65], [5.94, -3.41, 37.65], [5.94, -5.16, 37.03], [2.93, -3.41, 35.79], [5.94, -1.68, 35.49], [5.93, -5.15, 35.19], [2.93, -3.42, 33.95], [4.44, -2.54, 33.33], [7.44, -2.54, 33.33], [8.95, -5.16, 33.33], [5.94, -5.16, 32.63], [5.94, -1.68, 31.24], [7.44, -4.29, 30.54], [4.44, -4.29, 30.54], [2.92, -1.67, 30.54], [2.93, -3.41, 29.94], [5.67, -1.57, 28.68], [3.04, -0.05, 28.31], [2.83, -3.29, 28.1], [5.93, -1.71, 26.85], [1.19, -0.51, 26.3], [4.33, -1.23, 26.06], [6.37, -3.42, 26.3], [2.93, -3.48, 25.69]], "largest_force_eV_per_A": 0.033}, "run_times": ["structure search with the learned potential PET-MAD and D3 (69 atoms): 133 s on 16 vCPUs (Intel Xeon).", "r²SCAN+rVV10 potentials and edges of a bulk crystal in our DFT code, 2 runs (10 to 13 atoms): 6 to 22 s each on 16 vCPUs (AMD EPYC).", "HSE06 band edges of a bulk crystal in our DFT code, 2 runs (10 to 13 atoms): 11 to 52 s each on 16 vCPUs (AMD EPYC).", "r²SCAN+rVV10 relaxation of a slab in our DFT code, 3 runs (30 to 69 atoms): 35 to 393 s each on 16 vCPUs (AMD EPYC, Intel Xeon).", "r²SCAN+rVV10 single point of a slab in our DFT code, 3 runs (30 to 69 atoms): 15 to 118 s each on 16 vCPUs (AMD EPYC, Intel Xeon)."]}